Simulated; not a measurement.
{"formula": "FeSc7Br12", "space_group": "R-3", "property": "Bader charges", "method": {"name": "r²SCAN+rVV10, with Bader's analysis of the density", "program": "our DFT code", "known_error": "In our tests on over 100 crystals, our DFT code's and VASP's mean charges of an element differed by 0.01 e in the median, and by about 0.3 e at most, in perchlorates, where our DFT code's match a calculation with all the electrons."}, "notes": ["Sites are numbered by element in the order of the structure's list, and are given only where an element's atoms differ by 0.05 e or more.", "A Bader charge is not an oxidation state: in a salt it's usually smaller, and in an alloy it also counts how the atoms share the space.", "Our own script averages the atoms' charges, and gives any maximum of the density on a bond between two like atoms of a non-metal or metalloid to those atoms.", "The remaining notes are on the crystal's structure and ground state.", "Without a U, the gap in r²SCAN+rVV10 of a compound with moments on an open d shell can be several times too narrow.", "r²SCAN+rVV10 can choose the wrong magnetic order, or give one to a crystal that really has none."], "caution": "The crystal's structure or ground state is in some doubt; see the notes after the results.", "structure": {"cell": {"a": 13.814, "c": 9.507}, "sites": [["Fe", "3a", 0, 0, 0], ["Sc", "3b", 0, 0, 0.5], ["Sc", "18f", 0.0451, 0.1619, 0.8608], ["Br", "18f", 0.0197, 0.587, 0.6608], ["Br", "18f", 0.0501, 0.1757, 0.3367]], "relaxed_in": "r²SCAN+rVV10", "starting_structure": "a guess, made by putting other elements into another crystal's structure, and relaxing or resizing it with learned potentials"}, "values": {"mean_charges_e": {"Fe": -2.54, "Sc": 1.6, "Br": -0.72}, "charges_of_unlike_sites_e": {"Sc1": 1.85, "Sc2": 1.56}, "mean_basin_volumes_Å3": {"Fe": 27.2, "Sc": 11.6, "Br": 34.5}}, "ground_state": {"method": "r²SCAN+rVV10", "program": "our DFT code", "energy_above_hull_meV_per_atom": 0, "magnetic_order": "antiferromagnetic", "kind_of_order_is_decided_in_this_method": false}, "notes_on_the_results": {"notes": ["The remaining notes are on the crystal's structure and ground state.", "The magnetic order is undecided, since the lowest states are too close to rank with confidence. The spins lie 8.6 Å or more apart and hardly couple, so they would be paramagnetic at all but the lowest temperatures."]}, "run_times": {"this_property": ["Our DFT code, r²SCAN+rVV10 single point with Bader charges (40 atoms, 108 k-points, spin-polarised): 27 min on 16 vCPUs (Intel Xeon)."]}}